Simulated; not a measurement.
{"formula": "FrLi2Bi", "space_group": "Pmmn", "property": "band gap", "method": {"name": "HSE06, without phonons or spin–orbit coupling, but for the values that name the coupling", "program": "dft", "known_error": "In our tests on 56 compounds of Tl, Pb or Bi, HSE06 without spin–orbit coupling missed the measured gap by 0.5 eV on average, and was usually too wide."}, "notes": ["The change that spin–orbit coupling makes to the gap is from HSE06 made self-consistent with it.", "The gap with the coupling is the one to compare with measurement.", "In our tests on 16 gaps under 4 eV, HSE06 with the coupling was 0.2 eV narrower than measured on average, and it can be 1 eV narrower in an ionic crystal.", "The remaining notes are on the crystal's structure and ground state.", "Nearly all the compounds of Fr from which the hull is built are copies of like elements' compounds, so a missing competing phase is likelier than usual.", "The ground state's two gaps alone don't show whether spin–orbit coupling has inverted the bands."], "caution": "Some of these results are doubtful; see the notes after them.", "structure": {"origin_choice": 2, "cell": {"a": 4.899, "b": 7.618, "c": 7.24}, "sites": [["Fr", "2a", 0.25, 0.25, 0.0997], ["Li", "4e", 0.25, 0.0632, 0.5781], ["Bi", "2b", 0.25, 0.75, 0.3586]], "relaxed_in": "r²SCAN+rVV10", "starting_structure": "a guess, made by putting other elements into another crystal's structure, with its cell estimated from like compounds, by learned potentials and a fit to DFT's volumes"}, "values": {"band_gap_eV": 0.58, "gap_type": "direct", "valence_top_at": "Γ", "conduction_bottom_at": "Γ", "least_direct_gap_eV": 0.58, "band_gap_with_spin_orbit_eV": 0.23, "gap_type_with_spin_orbit": "indirect", "least_direct_gap_with_spin_orbit_eV": 0.27}, "ground_state": {"method": "r²SCAN+rVV10", "program": "dft", "energy_above_hull_meV_per_atom": 0, "band_gap_eV": 0.45, "band_gap_with_spin_orbit_eV": 0.17, "magnetic_order": "none"}, "notes_on_the_results": {"notes": ["In so narrow a gap the coupling may have inverted the bands, which this calculation doesn't check."]}, "run_times": {"this_property": ["HSE06 single point with band energies, 3 runs (8 atoms): from 6 s (24 k-points, bands at 2 k-points) to 9 s (54 k-points, bands at 3 k-points) on 16 vCPUs (AMD EPYC), summing to 21 s.", "HSE06+SOC single point with band energies, 3 runs (8 atoms, 36 k-points): from 8.6 min (bands at 1 k-point) to 27 min (bands at 7 k-points) on 32 vCPUs (Intel Xeon), summing to 62 min.", "Together these used 33 vCPU-hours."]}}